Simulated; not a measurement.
{"reaction": "Ru(C2H5)Cp(CO)2 + H → Ru(CH3CH)Cp(CO)2 + H2", "what": "Abstraction in the gas: H takes H from C.", "abbreviations": {"Cp": "cyclopentadienyl, C5H5"}, "about": "One reaction of two uncharged molecules in the gas. The first is a precursor for atomic layer or chemical vapour deposition, a fragment of one or the product of its earlier exchanges, and the other a co-reactant, etchant, by-product or radical that it may meet. Such reactions run where doses overlap, and are only analogues of those on a surface. The reaction was listed by rule, so the same pair may react faster in another way, and its molecules may never have been made. Each is taken as a monomer, though some, such as BH3 and many of Al's, dimerise. Formulas show which atoms are joined, and no multiple bonds.", "method": {"program": "PySCF 2.15.1, in Gaussian basis sets with density fitting. Elements beyond Kr have scalar-relativistic core potentials, and lighter ones no relativity.", "search": "The learned potential OrbMol-v2 searched each molecule's shapes, conformers and spins. It sought the path from random guesses with the bonds half made, and by drawing the free molecules together, and followed each saddle down on both sides. Isomers of one complex are taken to interconvert freely.", "structures": "The lowest few forms of each molecule and the lowest path's saddles were relaxed in ωB97X-D3(BJ), in def2-TZVP with def2-SVP on C and H. So were that path's intermediates, and the reactants' complex and the deepest one where the potential binds them by over 34 kJ/mol, in one whole spin. That functional also gave the harmonic vibrations (by finite differences), the dipoles, the Mayer bond orders and the Hirshfeld charges, whose free atoms are spherical, spin-restricted Hartree–Fock ones.", "energies": "Single points on those structures in def2-TZVPD, with no counterpoise correction. ωB97M-V is the main method, and each molecule has the spin that is lowest in it. Open shells are unrestricted, and so is a singlet saddle, pair's complex or molecule with a partly filled d shell, where ωB97X-D3(BJ) finds that lower. Those states were tested for stability only in that functional, from which the others start. The d⁰ molecules of Cr, Ru and Os were tested too, unless a doubt says otherwise, but are taken as open shells only where all four functionals prefer that by 8 kJ/mol or more, since exact exchange favours it. Other singlet molecules are restricted and untested. r²SCAN has no exact exchange, and usually puts barriers too low. Spin–orbit coupling is left out, but for the levels of free O, OH and halogen atoms, which are from separate first-order PBE0 runs in our DFT code.", "thermal_terms": "Ideal gases at 1 bar, of rigid rotors with unscaled harmonic vibrations, each in one conformer. The entropy of modes under about 100 cm⁻¹ is damped by Grimme's formula. All the methods share these terms.", "rates": "Transition-state theory from the free reactants over each saddle, with Eckart's tunnelling. That is in series with their meeting, as hard spheres 5 Å across, and with the products' parting, by detailed balance with such a meeting (or for a single product, with its falling apart at kT/h). They're forward rates, in the limit of high pressure, with any complex in a steady state. An error of 10 kJ/mol changes one eightfold at 300 °C. The shared entropies' error can be tenfold too, and isn't in the spread."}, "known_errors": ["Against measurements on small molecules, ωB97M-V missed three of our five marks. Its reaction enthalpies are off by 7 kJ/mol on average (8%) in 27 cases with no transition metal, which passed, and by 20 (24%) in 14 with one, which missed. Its 16 rates of abstraction are off threefold on average, which passed. Its 12 other rates are off twentyfold, and their changes between like cases by 106%, which missed. The worst are its only two of transition metals: Ti(NMe2)4 with NH3 is ten million times too slow, for no known reason, and Fe(CO)4 with H2, which changes spin, 20,000 times too fast. Its 20 activation energies are off by 7 kJ/mol (42%), which missed. In that order CCSD(T), which lacks that Ti case, is off by 6%, 16%, elevenfold, eightfold and 21%. Four more cases have no calculated rate. Nearly all the rates are of silanes and germanes, and none is of Mo, W, Ru, Rh or Ir, nor of an exchange between centres, a silylation, an addition to an oxo or a transfer of O.", "In 47 random cases with a rate, most of them small, a separate search from other random starts gave one over ten times higher in 1 (2%), by 300,000 times, and over ten times lower in 2.", "DFT refines only the potential's lowest saddle for a stage, unless that fails. "], "molecules": {"Ru(C2H5)Cp(CO)2": {"spin": "singlet", "reacting_bonds": ["C–H 1.10 Å, order 0.95"], "charges_e": ["Ru +0.33", "C -0.20"], "dipole_D": 2.94, "symmetry_number": 1}, "H": {"spin": "doublet", "dipole_D": 0.0, "symmetry_number": 1}, "Ru(CH3CH)Cp(CO)2": {"spin": "doublet", "charges_e": ["Ru +0.33"], "dipole_D": 2.87, "symmetry_number": 1}, "H2": {"spin": "singlet", "reacting_bonds": ["H–H 0.76 Å, order 1.00"], "dipole_D": 0.0, "symmetry_number": 2}}, "reaction_enthalpy_at_298_K_kJ_mol": {"ωB97M-V": -27.1, "PW6B95-D3(BJ)": -31.7, "PBE0-D3(BJ)": -27.0, "r²SCAN-D4": -46.4, "range": "19.4 kJ/mol, 59% of their mean size", "signs": "agree"}, "of_which_zero_point_kJ_mol": -11.4, "reaction_entropy_at_298_K_J_mol_K": 29.9, "ωB97M-V_reaction_free_energy_at_1_bar_kJ_mol": {"100 °C": -38.2, "200 °C": -41.2, "300 °C": -44.2, "400 °C": -47.3}, "paths": [{"whole_spin": "doublet", "tries": 224, "path": "The lowest found. A lower one may exist.", "stages": [{"saddle_between": "the reactants' complex and the products' complex, by descents on the potential, whose saddle is like this one", "imaginary_mode_cm-1": "1252i", "enthalpy_over_the_free_reactants_at_298_K_kJ_mol": {"ωB97M-V": 13.3, "PW6B95-D3(BJ)": 5.9, "PBE0-D3(BJ)": 1.1, "r²SCAN-D4": -14.6, "range": "27.9 kJ/mol, 320% of their mean size", "signs": "differ"}, "of_which_zero_point_kJ_mol": -6.3, "entropy_at_298_K_J_mol_K": -96.9, "parting": ["C–H 1.32 Å, order 0.51"], "forming": ["H–H 0.98 Å, order 0.43"], "charge_on_the_first_reactants_atoms_e": 0.06, "spin_on_them": 0.57, "structure_Å": "Ru 0.00 0.00 0.00; C 2.09 -0.06 0.05; H 2.61 0.91 -0.04; H 2.38 -0.35 1.30; C 2.79 -1.12 -0.79; H 2.36 -2.12 -0.63; H 2.69 -0.90 -1.87; H 3.87 -1.17 -0.56; C 0.01 -1.99 1.07; H 0.94 -2.48 1.35; C -0.70 -1.05 1.86; H -0.43 -0.73 2.87; C -1.86 -0.63 1.11; H -2.62 0.07 1.45; C -1.84 -1.30 -0.14; H -2.58 -1.20 -0.93; C -0.67 -2.14 -0.18; H -0.38 -2.80 -0.99; C 0.16 0.53 -1.78; O 0.26 0.83 -2.88; C 0.13 1.77 0.60; O 0.20 2.84 0.99; H 2.70 -0.61 2.19"}], "lowest_complexes_found": [{"what": "the reactants' complex", "enthalpy_over_the_free_reactants_at_298_K_kJ_mol": {"ωB97M-V": 0.7, "PW6B95-D3(BJ)": -1.0, "PBE0-D3(BJ)": -1.1, "r²SCAN-D4": -1.5, "range": "2.2 kJ/mol, of values near zero", "signs": "too near zero to tell"}, "entropy_at_298_K_J_mol_K": -66.3, "parting": ["C–H 1.10 Å, order 0.94"], "forming": ["H–H 3.11 Å, order 0.00"], "charge_on_the_first_reactants_atoms_e": -0.02, "spin_on_them": 0.03}]}], "rates": {"°C": [100, 200, 300, 400], "log10_rate_constant_cm3_per_molecule_and_s": {"ωB97M-V": [-12.9, -12.5, -12.2, -11.9], "PW6B95-D3(BJ)": [-11.9, -11.7, -11.5, -11.4], "PBE0-D3(BJ)": [-11.4, -11.2, -11.1, -11.0], "r²SCAN-D4": [-9.5, -9.7, -9.8, -9.9], "range": [3.4, 2.8, 2.4, 2.0]}, "ωB97M-V_log10_chance_per_collision": [-4.3, -3.9, -3.6, -3.4], "ωB97M-V_limited_at_300_°C_by": "a saddle", "ωB97M-V_tunnelling_factor_at_the_highest_saddle": [2.6, 1.9, 1.5, 1.4]}, "run_times": ["search over shapes, conformers and spins, with the learned potential OrbMol-v2, 3 runs (2 to 22 atoms): 12 to 219 s each on 4 vCPUs (AMD EPYC, Intel Xeon).", "ωB97X-D3(BJ) relaxations and vibrations, and single points in four functionals, in PySCF, 2 runs (21 to 22 atoms): 4,046 to 5,377 s each on 8 vCPUs (AMD EPYC).", "ωB97X-D3(BJ) relaxations and vibrations, and single points in four functionals, in PySCF, 2 runs (1 to 2 atoms): 3 to 8 s each on 4 vCPUs (AMD EPYC).", "search for a reaction's path, with the learned potential OrbMol-v2, 2 runs (23 atoms): 850 to 900 s each on 16 vCPUs (AMD EPYC, Intel Xeon).", "ωB97X-D3(BJ) saddle search and vibrations, and single points in four functionals, in PySCF (23 atoms): 4,794 s on 8 vCPUs (AMD EPYC).", "ωB97X-D3(BJ) relaxation of a complex, its vibrations, and single points in four functionals, in PySCF (23 atoms): 6,581 s on 8 vCPUs (AMD EPYC)."]}